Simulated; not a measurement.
{"material": "R-3m Cs₂O(0001) on Fm-3m Rb₂PbCl₆(111)", "family": "junctions of semiconductors and insulators", "design": {"substrate": "Rb2PbCl6", "film": "Cs2O", "fit": 1}, "method": "One abrupt interface between two stoichiometric slabs in vacuum, at 0 K, with the film strained to the substrate. Each crystal was relaxed beforehand in r²SCAN+rVV10 in VASP. The learned potential PET-MAD ranked its faces and endings, and with D3 chose the arrangement, and but for a ferromagnet set the film's thinning and inner displacements and each slab's far face, which DFT holds as they are. r²SCAN+rVV10 in our DFT code (PAW, 480 eV, dipole correction) relaxed up to 6 Å on each side of the interface, and the same atoms of each slab alone, for up to three pairs of endings. The values are those of the pair with the highest work of separation less what its two cuts cost in the potential. Band edges are those of the unstrained bulk crystals in HSE06, plus any spin–orbit shift from r²SCAN in VASP, lined up by the atoms' potentials in each slab's middle, and followed to the interface along any field there.", "check_against_measurements": {"summary": "The valence offsets were compared with published measurements on 103 pairs, whatever face was measured, and the conduction offsets on 40, many of them derived from measured gaps. They were 0.91 and 0.93 eV off (root mean square). Half of the valence offsets were within 0.38 eV, but 19 missed by over 1 eV, and the worst by 3.9 eV. Sorted afterwards, those with a face that is said to be made neutral by a partly filled plane, or with a warning of a field, did no better than predicting no change, and those with a gap of over 6 eV were about 1.2 eV off. The work and the dipole are unchecked. About a fifth of the library was added after this comparison: most of its magnets, ordered alloys and semimetals, every crystal of over 24 atoms, and those with Pr, Nd or a noble gas.", "properties": {"valence offset": {"bar": "missed, with a mean error in a change of 0.92 eV, against a bar of 0.35 and 1.76 for predicting no change", "least_change_taken_as_resolved": "0.95 eV"}, "conduction offset": {"bar": "missed, with a mean error in a change of 0.70 eV, against a bar of 0.35 and 1.42 for predicting no change", "least_change_taken_as_resolved": "0.95 eV"}}}, "known_limit": "Our DFT code often warns that a k-mesh, which is shifted off Γ, lacks the crystal's symmetry. For 107 bulk crystals with that warning, the HSE06 gaps were within 0.1 eV of VASP's. Its effect on the slabs is untested.", "warnings": ["Nothing tests whether the two crystals would react, or whether this interface could be grown. Other faces, endings or oxygen contents can give very different values."], "caution": "Some of these results are doubtful; see the notes after them.", "substrate": {"formula": "Rb2PbCl6", "space_group": "Fm-3m", "lattice_lengths_A": [10.141, 10.141, 10.141], "face": "(111)", "cells_in_the_ending": 1, "outer_planes_before_relaxing": "RbCl₃, Pb at 1.5 Å, RbCl₃ at 2.9 Å", "hse06_gap_eV": 2.28, "spin_orbit_coupling_included": true, "bare_ionisation_energy_eV": 7.91, "bare_electron_affinity_eV": 5.63}, "film": {"formula": "Cs2O", "space_group": "R-3m", "lattice_lengths_A": [4.155, 4.155, 19.272], "face": "(0001)", "cells_in_the_ending": 1, "outer_planes_before_relaxing": "Cs, O at 1.5 Å", "hse06_gap_eV": 2.27, "spin_orbit_coupling_included": true, "bare_ionisation_energy_eV": 2.25, "bare_electron_affinity_eV": -0.01}, "fit": "3 cells of Cs₂O(0001) on 1 of Rb₂PbCl₆(111), with [1-100] along [10-1], in 44.5 Å² and 63 atoms; the film is strained by −0.4% and −0.4% in the plane and +0.6% along its normal", "values": {"valence_offset_eV": 1.4, "conduction_offset_eV": 1.39, "work_of_separation_J_per_m2": 0.74, "shortest_distance_across_A": 3.38, "interface_dipole_eV": -4.25, "alignment": "staggered (type II), with the lower conduction edge in Rb₂PbCl₆ and the higher valence edge in Cs₂O"}, "standard_errors": {}, "definitions": {"valence_offset_eV": "The film's valence edge less the substrate's.", "conduction_offset_eV": "The film's conduction edge less the substrate's.", "work_of_separation_J_per_m2": "The energy to part the interface into two relaxed slabs, with the film still strained.", "shortest_distance_across_A": "The shortest distance between an atom of the substrate and one of the film.", "interface_dipole_eV": "How far joining raises the film's levels against the substrate's, from where a common vacuum level puts them."}, "search": ["the learned potential PET-MAD, with D3's dispersion, relaxed 32 placings, and has a work of separation of 0.82 J/m² for this one", "Rb₂PbCl₆ ends, before relaxing and in one cell of its face, in RbCl₃, Pb at 1.5 Å, RbCl₃ at 2.9 Å", "Cs₂O ends, before relaxing and in one cell of its face, in Cs, O at 1.5 Å"], "other_endings": [], "bonding": "shortest distance across 3.38 Å (Cs–Cl, the film's atom first); contacts within 1.17 times their covalent radii and 0.7 Å of both atoms' shortest: Cs–Cl 20.2 per nm² at 3.38–3.97 Å, Cs–Rb 2.2 per nm² at 3.71 Å", "structure": {"cell_A": [[7.171, 0.0, 0.0], [-3.585, 6.21, 0.0], [0.0, 0.0, 53.76]], "symbols": "Rb Cl Cl Cl Pb Cl Cl Cl Rb Rb Cl Cl Cl Pb Cl Cl Cl Rb Rb Cl Cl Cl Pb Cl Cl Cl Rb Rb Cl Cl Cl Pb Cl Cl Cl Rb Cs O Cs Cs O Cs Cs O Cs Cs O Cs Cs O Cs Cs O Cs Cs O Cs Cs O Cs Cs O Cs", "substrate_atoms": 36, "positions_from_the_learned_potential_A": [[0.0, 4.14, 7.43], [5.35, 1.05, 7.17], [3.58, 4.12, 7.16], [1.81, 1.06, 7.16], [0.0, 0.0, 8.58], [-1.81, 5.19, 10.1], [-0.0, 2.05, 10.1], [1.81, 5.19, 10.1], [3.59, 2.07, 10.14], [-0.0, 0.0, 13.05], [1.79, 3.1, 13.05], [3.59, 0.0, 13.05], [5.38, 3.1, 13.05], [3.59, 2.07, 14.51], [5.38, 1.04, 15.98], [3.59, 4.14, 15.98], [1.79, 1.04, 15.98], [0.0, 4.14, 15.98], [3.59, 2.07, 18.9], [-1.79, 5.17, 18.91], [0.0, 2.07, 18.91], [1.79, 5.17, 18.91], [-0.0, 4.14, 20.37], [1.79, 3.11, 21.83], [-0.0, 6.21, 21.83], [-1.79, 3.11, 21.83], [-0.0, 0.0, 21.83], [0.0, 4.14, 24.63], [5.53, 1.26, 24.79], [3.31, 4.16, 24.78], [1.91, 0.8, 24.78], [0.01, 0.0, 26.4], [-2.02, 4.68, 28.09], [0.58, 2.09, 28.14], [1.51, 5.66, 28.14], [3.59, 2.07, 27.08], [1.28, 6.19, 46.6], [-3.5, 6.19, 45.05], [-1.1, 2.05, 43.57], [-3.51, 6.19, 40.16], [-1.12, 2.05, 38.63], [1.27, 2.05, 37.11], [-1.09, 2.05, 33.96], [1.33, 2.06, 32.61], [-3.54, 6.19, 30.84], [1.28, 2.05, 46.6], [3.67, 2.05, 45.05], [2.48, 4.12, 43.57], [3.66, 2.05, 40.16], [2.47, 4.12, 38.63], [-2.31, 4.12, 37.11], [2.42, 4.14, 33.95], [4.8, 4.07, 32.68], [3.64, 2.05, 30.85], [-2.31, 4.12, 46.6], [0.08, 4.12, 45.05], [-1.1, 6.19, 43.57], [0.08, 4.12, 40.16], [-1.12, 6.19, 38.63], [1.27, 6.19, 37.11], [-1.16, 6.18, 33.97], [4.78, 0.06, 32.65], [0.02, 4.12, 30.83]], "relaxed_positions_A": [[0.0, 4.14, 7.43], [5.35, 1.05, 7.17], [3.58, 4.12, 7.16], [1.81, 1.06, 7.16], [0.0, 0.0, 8.58], [-1.81, 5.19, 10.1], [-0.0, 2.05, 10.1], [1.81, 5.19, 10.1], [3.59, 2.07, 10.14], [0.0, 0.0, 13.05], [1.79, 3.1, 13.05], [3.59, 0.0, 13.05], [5.38, 3.1, 13.05], [3.59, 2.07, 14.51], [5.38, 1.04, 15.98], [3.59, 4.14, 15.98], [1.79, 1.04, 15.98], [0.0, 4.14, 15.98], [3.59, 2.07, 18.9], [-1.79, 5.17, 18.91], [0.0, 2.07, 18.91], [1.79, 5.17, 18.91], [0.0, 4.14, 20.37], [1.79, 3.11, 21.83], [0.0, 6.21, 21.83], [-1.79, 3.11, 21.83], [0.0, 0.0, 21.83], [0.01, 4.14, 24.62], [5.54, 1.25, 24.77], [3.33, 4.16, 24.77], [1.92, 0.8, 24.77], [0.02, -0.0, 26.41], [-2.04, 4.64, 28.16], [0.62, 2.09, 28.17], [1.49, 5.68, 28.18], [3.6, 2.07, 27.04], [1.26, 6.2, 46.73], [-3.52, 6.2, 45.17], [-1.13, 2.06, 43.69], [-3.53, 6.2, 40.28], [-1.14, 2.06, 38.76], [1.25, 2.06, 37.23], [-1.13, 2.05, 33.92], [1.3, 2.07, 32.59], [-3.54, 6.2, 30.81], [1.26, 2.06, 46.73], [3.65, 2.06, 45.17], [2.46, 4.13, 43.69], [3.64, 2.06, 40.28], [2.45, 4.13, 38.76], [-2.33, 4.13, 37.23], [2.43, 4.14, 33.91], [4.8, 4.07, 32.61], [3.63, 2.06, 30.75], [-2.33, 4.13, 46.73], [0.06, 4.13, 45.17], [-1.13, 6.2, 43.69], [0.06, 4.13, 40.28], [-1.14, 6.2, 38.76], [1.25, 6.2, 37.23], [-1.16, 6.19, 33.91], [4.79, 0.04, 32.6], [0.04, 4.13, 30.81]], "largest_force_eV_per_A": 0.014}, "notes_on_the_results": {"warnings": ["The slab of Cs₂O carries a field, by which its levels are put 0.28 eV higher at the interface than in its middle. The values are less sure for that.", "The joined cell has next to no gap in r²SCAN, so the offsets depend on how the states there are filled."]}, "run_times": ["structure search with the learned potential PET-MAD and D3 (63 atoms): 102 s on 16 vCPUs (AMD EPYC).", "r²SCAN+rVV10 potentials and edges of a bulk crystal in our DFT code, 2 runs (3 to 9 atoms): 3 to 5 s each on 16 vCPUs (AMD EPYC).", "HSE06 band edges of a bulk crystal in our DFT code, 2 runs (3 to 9 atoms): 6 to 13 s each on 16 vCPUs (AMD EPYC, Intel Xeon).", "r²SCAN+rVV10 relaxation of a slab in our DFT code, 3 runs (27 to 63 atoms): 26 to 255 s each on 16 vCPUs (AMD EPYC).", "r²SCAN+rVV10 single point of a slab in our DFT code, 3 runs (27 to 63 atoms): 17 to 74 s each on 16 vCPUs (AMD EPYC, Intel Xeon)."]}